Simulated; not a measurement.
{"property": "how strain changes a point defect's energies", "host": "SiGe ordered as zinc blende", "formula": "SiGe", "defect": "Os on a site of Si", "symbol": "Os_Si", "method": "Plane-wave PAW DFT, in a supercell of 256 sites with one k-point away from Γ, Gaussian smearing of 0.01 eV and no symmetry, at 0 K and without vibrations, dispersion or spin–orbit coupling. Each charge starts from its own lowest site, structure and spin, which a search of many sites, rebonded shapes and random moves had found in r²SCAN and HSE06, without strain. HSE06 relaxed the atoms to 0.005 eV/Å without strain, and to 0.01 at each strain of the series. DD-r²SCAN and r²SCAN each moved the atoms again, without strain. Each method has its own lattice and elastic constants, and its cutoff's middle is 390 eV in HSE06, 570 eV in DD-r²SCAN and 570 eV in r²SCAN. DD-r²SCAN is a dielectric-dependent global hybrid on r²SCAN, whose 7.7% of exact exchange is the inverse of r²SCAN's optical permittivity. G₀W₀ gives only the slope of the host's gap, on r²SCAN's orbitals and lattice and among 6×6×6 k-points. Each relaxed cell was searched for lower electronic states. A strained one starts from the unstrained structure and magnetic order, so another form may come lower under strain. Dipoles come from the stress less the perfect supercell's, averaged over the defect's own symmetry.", "known_error": "Against measurements, and as a share of their mean size, HSE06 missed the volumes of 12 dopants in Si, Ge, GaAs and diamond by 20% on average, the pressure shifts of 16 levels in Si, Ge, GaAs and InP by 19%, and the traceless dipoles of 6 defects in Si and diamond by 26%, with every clear sign right. Most of those levels' shifts are largely the band's own. No other host was checked, and so no oxide or nitride.", "definitions": "Strain and stress are positive in tension. The conventional cell's a lies along x and its b in the plane of x and y, and tensors are listed as xx, yy, zz, yz, xz and xy. The elastic dipole is minus the formation energy's slope in the strain, with the atoms' chemical potentials fixed. The relaxation volume is that energy's slope in the pressure, where 1 Å³ is 6.24 meV/GPa. It's the crystal's change of volume at a fixed number of sites. An atom's listed neighbours are only its nearest, and may leave out bonds that are over about a tenth longer. Under biaxial strain the crystal is a film on the named plane with a free face, and under uniaxial stress a bar along the named direction with free sides, both by linear elasticity.", "notes": ["At the charge 0: The search met a lower arrangement of the same atoms, as another defect or with the host rebuilt, so this one is only metastable."], "host_crystal": {"space_group": "F-43m", "a_b_c_Å": {"HSE06": [5.551, 5.551, 5.551], "DD-r²SCAN": [5.538, 5.538, 5.538], "r²SCAN": [5.547, 5.547, 5.547]}, "volume_per_atom_Å3": {"HSE06": 21.38, "DD-r²SCAN": 21.24, "r²SCAN": 21.33}, "bulk_modulus_GPa": {"HSE06": 85, "DD-r²SCAN": 87, "r²SCAN": 84}, "elastic_constants_in_HSE06_GPa": {"C11": 150, "C12": 53, "C44": 76}, "band_gap_eV": {"HSE06": 1.1, "DD-r²SCAN": 1.08, "r²SCAN": 0.77}, "gap_under_pressure_meV_per_GPa": {"HSE06": -17.6, "DD-r²SCAN": -16.5, "r²SCAN": -17.6, "G₀W₀": -11.4}}, "states": [{"charge": 0, "net_spin_μB": 0, "structure_in_HSE06": {"point_group_within_0.04_Å": "-43m", "in_words": "One Os has 4 Ge at 2.38 Å, and lies on a site of Si, which in the perfect crystal has 4 neighbours at a mean 2.40 Å.", "nearest_atoms_Å": ["Os 0.00 0.00 0.00", "Ge 1.38 -1.38 -1.38", "Ge -1.38 1.38 -1.38", "Ge -1.38 -1.38 1.38", "Ge 1.38 1.38 1.38"]}, "Bader_charges_and_volumes_in_HSE06": "Os -0.53 e and 26.3 Å³; the perfect host's Ge -0.29 e and 23.2 Å³; the perfect host's Si +0.29 e and 19.6 Å³", "elastic_dipole_eV": {"HSE06": [0.1, 0.1, 0.1, 0.0, 0.0, 0.0], "DD-r²SCAN": [0.2, 0.2, 0.2, 0.0, 0.0, 0.0], "r²SCAN": [0.2, 0.2, 0.2, 0.0, 0.0, 0.0]}, "relaxation_volume_Å3": {"HSE06": 0.1, "DD-r²SCAN": 0.3, "r²SCAN": 0.3}, "slopes_of_the_formation_energy": {"meV_per_%_of_biaxial_strain": {"(0 0 1)": {"HSE06": -1, "DD-r²SCAN": -2, "r²SCAN": -2}}, "meV_per_%_of_strain_under_uniaxial_stress": {"[1 1 0]": {"HSE06": 0, "DD-r²SCAN": -1, "r²SCAN": -1}}}}], "agreement_of_the_methods": "Each of the defect's volumes and slopes has 3 methods. All are close to zero in every method.", "series_in_HSE06": {"hydrostatic_pressure": {"volume_change_%": [-1.5, 0.0, 1.5], "pressure_GPa": [1.32, 0.0, -1.23], "band_gap_eV": [1.074, 1.096, 1.118], "charge_0": {"change_in_formation_energy_meV": [2, 0, 0], "mean_distance_from_Os_to_its_4_nearest_Ge_Å": [2.376, 2.384, 2.391]}}, "biaxial_strain_on_(0 0 1)": {"strain_%": [-2.0, -1.0, 0.0, 1.0, 2.0], "stress_GPa": [-3.53, -1.71, 0.0, 1.6, 3.09], "volume_change_per_unit_strain": 1.29, "band_gap_eV": [0.855, 0.977, 1.096, 0.923, 0.755], "charge_0": {"change_in_formation_energy_meV": [-8, -1, 0, -2, -8], "mean_distance_from_Os_to_its_4_nearest_Ge_Å": [2.371, 2.377, 2.384, 2.39, 2.397]}}, "uniaxial_stress_along_[1 1 0]": {"strain_%": [-1.0, 0.0, 1.0], "stress_GPa": [-1.62, 0.0, 1.55], "volume_change_per_unit_strain": 0.62, "band_gap_eV": [0.991, 1.096, 1.006], "charge_0": {"change_in_formation_energy_meV": [-1, 0, -2], "mean_distance_from_Os_to_its_4_nearest_Ge_Å": [2.381, 2.384, 2.387]}}}, "run_times": ["HSE06 relaxation and search for lower states of the perfect supercell, in the DFT code (256 atoms): 55 s on one H200.", "HSE06 relaxation and search for lower states, in the DFT code (256 atoms): 78 s on one H100.", "HSE06 relaxations and searches for lower states under strain of the perfect supercell, in the DFT code, 3 runs (256 atoms): 92 to 180 s each on one H200.", "HSE06 relaxations and searches for lower states under strain, in the DFT code (256 atoms): 583 s on one H100.", "DD-r²SCAN relaxation and search for lower states of the perfect supercell, in the DFT code (256 atoms): 102 s on one H200.", "DD-r²SCAN relaxation and search for lower states, in the DFT code (256 atoms): 126 s on one H100.", "r²SCAN relaxation and search for lower states of the perfect supercell, in the DFT code (256 atoms): 176 s on 32 vCPUs (AMD EPYC).", "r²SCAN relaxation and search for lower states, in the DFT code (256 atoms): 465 s on 32 vCPUs (AMD EPYC)."]}